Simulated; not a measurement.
{"formula": "Bi6ZnO8(SO4)2", "space_group": "C2", "property": "elastic stiffness", "method": {"name": "r²SCAN, from the stresses under strains of about 1% with the atoms relaxed, at 0 K", "program": "dft", "known_error": "In our tests of r²SCAN on semiconductors and insulators without moments, the bulk modulus was typically 6% from the measured one (167 crystals), and the shear modulus 4%, mostly too high (57)."}, "notes": ["The constants are the independent ones, in Voigt's notation, with x along a and y in the plane of a and b.", "The first three moduli are a polycrystal's, as Hill's means of Reuss's and Voigt's bounds, and they give the sound speeds and the Debye temperature. The hydrostatic bulk modulus is a single crystal's, in the limit of zero pressure. The minimum conductivity is Cahill's estimate of what vibrations alone would carry in the same solid fully disordered, at high temperature, and isn't the crystal's.", "An elastically stable crystal can still have unstable vibrations.", "The values leave out spin–orbit coupling.", "The remaining notes are on the crystal's structure and ground state.", "With spin–orbit coupling a gap in r²SCAN is usually too narrow, so it needn't be nearer the real one than the gap without."], "values": {"bulk_modulus_GPa": 52.8, "shear_modulus_GPa": 29.0, "young_modulus_GPa": 73.6, "poisson_ratio": 0.27, "elastically_stable": true, "elastic_constants_GPa": {"C11": 75.5, "C12": 25.3, "C13": 44.6, "C22": 96.5, "C23": 28.1, "C33": 117, "C44": 29.9, "C55": 37.1, "C66": 20.4, "C15": 2.2, "C25": -0.5, "C35": -3.3, "C46": -2.9}, "density_g_per_cm3": 7.54, "hydrostatic_bulk_modulus_GPa": 51.7, "bulk_modulus_bounds_GPa": [51.7, 53.9], "shear_modulus_bounds_GPa": [27.8, 30.2], "universal_anisotropy_index": 0.48, "bulk_over_shear_modulus": 1.82, "young_moduli_along_x_y_z_GPa": [55.8, 86.1, 88.5], "linear_compressibilities_along_x_y_z_per_TPa": [8.84, 7.03, 3.48], "longitudinal_sound_speed_km_per_s": 3.48, "transverse_sound_speed_km_per_s": 1.96, "mean_sound_speed_km_per_s": 2.18, "debye_temperature_K": 267, "minimum_lattice_thermal_conductivity_W_per_m_K": 0.69}, "structure": {"cell": {"a": 15.268, "b": 5.613, "c": 11.163, "beta": 130.96}, "sites": [["Bi", "4c", 0.0208, 0, 0.6933], ["Bi", "4c", 0.1546, 0.5049, 0.6464], ["Bi", "4c", 0.16, 0.5799, 0.9946], ["Zn", "2a", 0, 0.0087, 0], ["S", "4c", 0.1507, 0.4595, 0.2906], ["O", "2b", 0, 0.2734, 0.5], ["O", "2b", 0, 0.7549, 0.5], ["O", "4c", 0.0696, 0.4878, 0.3207], ["O", "4c", 0.0909, 0.9307, 0.9482], ["O", "4c", 0.1167, 0.2433, 0.1903], ["O", "4c", 0.1381, 0.6706, 0.199], ["O", "4c", 0.163, 0.7319, 0.8139], ["O", "4c", 0.1727, 0.2353, 0.8168], ["O", "4c", 0.2288, 0.9341, 0.5624]], "relaxed_in": "r²SCAN", "starting_structure": "a guess, made by putting other elements into another crystal's structure, and relaxing or resizing it with learned potentials"}, "ground_state": {"method": "r²SCAN", "program": "dft", "energy_above_hull_meV_per_atom": 0, "magnetic_order": "none"}, "notes_on_the_results": {"notes": ["The remaining notes are on the crystal's structure and ground state.", "Without spin–orbit coupling, a wide gap in r²SCAN of an oxide of Bi is typically within about 10% of the measured edge of absorption."]}, "run_times": {"this_property": ["r²SCAN relaxation in a fixed cell for the elastic constants, 9 runs (25 atoms, 60 k-points): from 23 s (3 steps) to 2.4 min (9 steps) on 16 vCPUs, summing to 10 min."]}}